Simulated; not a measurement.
{"material": "P2₁3 PtAl(110) on F-43m YPtSb(110)", "family": "metals on semiconductors and insulators", "design": {"substrate": "YPtSb", "film": "PtAl", "fit": 1}, "method": "One abrupt interface between two stoichiometric slabs in vacuum, at 0 K, with the film strained to the substrate. Indices are on the axes of each space group's standard setting. Each crystal was relaxed beforehand in r²SCAN+rVV10 in VASP. The learned potential PET-MAD ranked its faces and endings, and with D3 chose the arrangement, and but for magnetic metals and some other magnets set the film's thinning and inner displacements and each slab's far face, which DFT holds as they are. r²SCAN+rVV10 in our DFT code (PAW, 480 eV, dipole correction) relaxed up to 6 Å on each side of the interface, and the same atoms of each slab alone, for up to three pairs of endings. The values are those of the pair with the highest work of separation less the cost of its two cuts, which is the potential's less what the bare slabs gain in DFT. Band edges are those of the unstrained bulk crystals in HSE06, plus any spin–orbit shift from r²SCAN in VASP, lined up by the atoms' potentials in each slab's middle, and followed to the interface along any field there.", "check_against_measurements": {"summary": "The barriers were compared with published measurements on 249 pairs, whatever face was measured and with a pair's two barriers related by its measured gap, and were 0.45 eV off for electrons and 0.53 for holes (root mean square), with the largest misses on wide gaps. Their differences between two substrates under one metal beat predicting none, though for electrons only narrowly without the gaps of over 5 eV, but those between two metals on one substrate didn't: they were 0.44 eV off against 0.38, though 70% of those measured at 0.2 eV or more had the right sign. The works were compared with those of 62 pairs, mostly from liquid drops on ceramics or glass and then raised by 28% (the median by which the solid metals' calculated surface energies exceed their liquids' measured surface tensions), and were 0.76 J/m² too high on average, most of all on nitrides, SiC and diamond, and their differences were worse than predicting none (1.04 against 0.54 J/m²). The dipole is unchecked. Where two metals' barriers were calculated to differ by 0.65 eV or more, the measured difference was typically a third of that, so a ranking of metals is the calculation's, and may not hold in real contacts. The 25 electron barriers that were calculated at 0.6 eV or less, with 1.5 eV or more for holes, were 0.5 eV too low on average. About a fifth of the library was added after this comparison: most of its magnets, ordered alloys and semimetals, every crystal of over 24 atoms, and those with Pr, Nd or a noble gas. Eleven electron barriers with those metals, seven of them Cr's, were then 0.77 eV off, or 0.43 without Cr on BN, which was 2.2 eV too low. Three more were stopped unfinished.", "properties": {"electron barrier": {"bar": "missed, with an error in a change of substrate of 0.63 eV, against a bar of 0.40 and 1.31 for predicting no change", "least_change_taken_as_resolved": "0.65 eV"}, "hole barrier": {"bar": "missed, with an error in a change of substrate of 0.80 eV, against a bar of 0.40 and 1.71 for predicting no change", "least_change_taken_as_resolved": "0.8 eV"}}, "failed": {"a barrier's change between two metals on one substrate": "an error of 0.44 eV, against a bar of 0.40 and 0.38 for predicting no change", "work of separation": "an error in a change of 1.04 J/m², against a bar of 0.45 and 0.54 for predicting no change"}}, "known_limit": "Against measurements of liquid metals on crystals with a gap, this method's works of separation did worse than predicting no change. They are those of ideal, clean faces, and can be many times the measured ones, above all on diamond, SiC and nitrides. Our DFT code often warns that a k-mesh, which is shifted off Γ, lacks the crystal's symmetry. For 107 bulk crystals with that warning, the HSE06 gaps were within 0.1 eV of VASP's. Its effect on the slabs is untested.", "warnings": ["Nothing tests how far the two crystals would react in time, or whether this interface could be grown. Other faces, endings or oxygen contents can give very different values."], "caution": "Some of these results are doubtful; see the notes after them.", "substrate": {"formula": "YPtSb", "space_group": "F-43m", "lattice_lengths_A": [6.566, 6.566, 6.566], "face": "(110)", "cells_in_the_ending": 1, "outer_planes_before_relaxing": "YPtSb, YPtSb at 2.3 Å", "on_the_relaxed_bare_face": "each element's outermost atom lies at a depth of 0.0 Å for Sb, 0.1 Å for Y and 0.3 Å for Pt", "hse06_gap_eV": 0.64, "r2scan_rvv10_gap_without_spin_orbit_coupling_eV": 0.53, "spin_orbit_coupling_included": true, "bare_ionisation_energy_eV": 3.64, "bare_electron_affinity_eV": 3.0}, "film": {"formula": "PtAl", "space_group": "P2_13", "lattice_lengths_A": [4.869, 4.869, 4.869], "face": "(110)", "cells_in_the_ending": 1, "outer_planes_before_relaxing": "Pt, PtAl at 0.7 Å, Al at 1.3 Å, Al at 1.7 Å", "on_the_relaxed_bare_face": "each element's outermost atom lies at a depth of 0.0 Å for Pt and 0.5 Å for Al", "note": "The lattice lengths are the unstrained crystal's, and the bare levels the strained film's.", "bare_work_function_eV": 4.9}, "fit": "1 cell of PtAl(110) on 1 of YPtSb(110), with [001] along [1-10], in 30.5 Å² and 62 atoms; the film is strained by −4.7% and −4.7% in the plane and +5.5% along its normal", "values": {"electron_barrier_eV": 0.8, "hole_barrier_eV": -0.16, "work_of_separation_J_per_m2": 2.67, "shortest_distance_across_A": 2.66, "interface_dipole_eV": 1.1}, "standard_errors": {"work_of_separation_J_per_m2": 0.07, "electron_barrier_eV": 0.24, "hole_barrier_eV": 0.24, "interface_dipole_eV": 0.2, "shortest_distance_across_A": 0.04}, "definitions": {"electron_barrier_eV": "The substrate's conduction edge less the Fermi level.", "hole_barrier_eV": "The Fermi level less the substrate's valence edge.", "work_of_separation_J_per_m2": "The energy to part the interface into two relaxed slabs, with the film still strained.", "shortest_distance_across_A": "The shortest distance between an atom of the substrate and one of the film.", "interface_dipole_eV": "How far joining raises the film's levels against the substrate's, from where a common vacuum level puts them.", "standard_errors": "Rough allowances for tied endings, a field in a slab, charge in r²SCAN's bands or a semimetal's gap on the k-mesh. They aren't statistical, and leave out the method's own error."}, "search": ["the learned potential PET-MAD, with D3's dispersion, relaxed 48 placings of 3 pairs of endings, and has a work of separation of 2.74 J/m² for this one", "YPtSb ends, before relaxing and in one cell of its face, in YPtSb, YPtSb at 2.3 Å", "PtAl ends, before relaxing and in one cell of its face, in Pt, PtAl at 0.7 Å, Al at 1.3 Å, Al at 1.7 Å", "PtAl is chiral, and the search may have laid it in either hand"], "other_endings": ["in the same DFT with PtAl ending in Al, PtAl at 0.6 Å, Pt at 1.3 Å, Pt at 1.7 Å, which ranks 0.02 J/m² behind: electron barrier 0.55 eV, hole barrier 0.09 eV, dipole +1.07 eV and work of separation 2.53 J/m², with a bare work function of 4.62 eV for PtAl and Al–Pt nearest across (its joined cell's furthest atom, of Al, moved 0.25 Å)", "in the same DFT with PtAl ending in PtAl, Pt at 0.7 Å, Pt at 1.1 Å, PtAl at 1.7 Å, which ranks 0.26 J/m² behind: electron barrier 0.68 eV, hole barrier −0.04 eV, dipole +0.98 eV and work of separation 2.56 J/m², with a bare work function of 4.66 eV for PtAl and Pt–Pt nearest across (its joined cell's furthest atom, of Pt, moved 0.32 Å; less sure, for a negative barrier)", "another pair of endings ties with the first, in this ranking or in the potential's alone, so its values could have come first"], "bonding": "shortest distance across 2.66 Å (Pt–Sb, the film's atom first); contacts within 1.17 times their covalent radii and 0.7 Å of both atoms' shortest: Pt–Sb 3.3 per nm² at 2.66 Å, Pt–Pt 6.6 per nm² at 2.85–2.89 Å, Al–Sb 3.3 per nm² at 2.98 Å, Pt–Y 6.6 per nm² at 3.01–3.34 Å, Al–Y 6.6 per nm² at 3.11–3.18 Å", "structure": {"cell_A": [[4.643, 0.0, 0.0], [0.0, 6.566, 0.0], [0.0, 0.0, 50.4]], "symbols": "Y Pt Sb Y Pt Sb Y Pt Sb Y Pt Sb Y Pt Sb Y Pt Sb Y Pt Sb Y Pt Sb Y Pt Sb Y Pt Sb Pt Pt Al Al Al Pt Al Pt Pt Pt Al Al Al Pt Al Pt Pt Pt Al Al Al Pt Al Pt Pt Pt Al Al Al Pt Al Pt", "substrate_atoms": 30, "positions_from_the_learned_potential_A": [[2.32, 3.27, 7.05], [0.0, 4.96, 7.25], [2.32, 6.56, 6.95], [0.0, 0.02, 9.38], [2.32, 1.68, 9.36], [4.64, 3.27, 9.38], [2.32, 3.28, 11.69], [0.0, 4.92, 11.69], [2.32, 0.0, 11.69], [0.0, 6.57, 14.01], [2.32, 1.64, 14.01], [0.0, 3.28, 14.01], [2.32, 3.28, 16.34], [0.0, 4.92, 16.34], [2.32, 0.0, 16.34], [0.0, 0.0, 18.66], [2.32, 1.64, 18.66], [0.0, 3.28, 18.66], [2.32, 3.28, 20.98], [0.0, 4.92, 20.98], [2.32, 6.57, 20.98], [0.0, 0.0, 23.3], [2.32, 1.64, 23.3], [0.0, 3.28, 23.3], [2.31, 3.3, 25.58], [4.63, 4.93, 25.61], [2.33, 0.01, 25.65], [0.07, 6.42, 28.02], [2.31, 1.62, 27.91], [4.59, 3.14, 27.76], [4.18, 2.3, 43.45], [0.31, 6.21, 43.05], [1.87, 1.61, 42.92], [2.62, 5.48, 42.35], [0.36, 4.01, 41.91], [2.65, 3.27, 41.13], [4.16, 1.18, 41.22], [1.81, 0.62, 40.4], [4.06, 5.5, 39.98], [0.33, 2.86, 39.4], [1.76, 4.9, 39.28], [2.67, 2.23, 38.6], [0.33, 0.61, 38.23], [2.64, 6.51, 37.47], [4.11, 4.48, 37.56], [1.76, 3.87, 36.84], [4.08, 2.2, 36.38], [0.32, 6.13, 35.74], [1.79, 1.59, 35.65], [2.64, 5.46, 34.99], [0.33, 3.86, 34.62], [2.64, 3.2, 33.83], [4.1, 1.17, 33.94], [1.77, 0.56, 33.2], [4.09, 5.44, 32.81], [0.34, 2.81, 32.13], [1.8, 4.86, 31.99], [2.67, 2.16, 31.2], [0.3, 0.57, 31.04], [2.67, 6.48, 30.19], [4.12, 4.4, 30.38], [1.79, 3.87, 29.56]], "relaxed_positions_A": [[2.32, 3.27, 7.05], [0.0, 4.96, 7.25], [2.32, 6.56, 6.95], [0.0, 0.02, 9.38], [2.32, 1.68, 9.36], [4.64, 3.27, 9.38], [2.32, 3.28, 11.69], [0.0, 4.92, 11.69], [2.32, 0.0, 11.69], [0.0, 6.57, 14.01], [2.32, 1.64, 14.01], [0.0, 3.28, 14.01], [2.32, 3.28, 16.34], [0.0, 4.92, 16.34], [2.32, 0.0, 16.34], [0.0, 0.0, 18.66], [2.32, 1.64, 18.66], [0.0, 3.28, 18.66], [2.32, 3.28, 20.98], [0.0, 4.92, 20.98], [2.32, 6.57, 20.98], [0.0, 0.0, 23.3], [2.32, 1.64, 23.3], [0.0, 3.28, 23.3], [2.32, 3.29, 25.6], [4.64, 4.93, 25.59], [2.34, 0.0, 25.66], [0.09, 6.41, 28.05], [2.32, 1.62, 27.89], [4.61, 3.13, 27.77], [4.17, 2.31, 43.52], [0.3, 6.22, 43.12], [1.86, 1.62, 42.99], [2.61, 5.49, 42.42], [0.35, 4.02, 41.98], [2.63, 3.28, 41.2], [4.15, 1.19, 41.29], [1.8, 0.63, 40.47], [4.05, 5.51, 40.05], [0.32, 2.87, 39.47], [1.75, 4.91, 39.35], [2.66, 2.23, 38.67], [0.31, 0.61, 38.3], [2.63, 6.51, 37.54], [4.1, 4.48, 37.63], [1.75, 3.87, 36.91], [4.07, 2.21, 36.45], [0.31, 6.14, 35.81], [1.77, 1.6, 35.72], [2.63, 5.46, 35.05], [0.32, 3.85, 34.66], [2.62, 3.19, 33.88], [4.09, 1.16, 33.99], [1.75, 0.55, 33.26], [4.07, 5.44, 32.86], [0.31, 2.8, 32.17], [1.79, 4.86, 32.01], [2.65, 2.15, 31.27], [0.28, 0.56, 31.06], [2.64, 6.48, 30.21], [4.08, 4.39, 30.41], [1.75, 3.82, 29.62]], "largest_force_eV_per_A": 0.015}, "notes_on_the_results": {"warnings": ["The Fermi level has reached r²SCAN's own valence band, whose carriers hold it back, so the barriers are less sure. The edges are read just behind the relaxed atoms.", "A negative barrier's size isn't reliable, since the edges were corrected after the charge had settled, and the k-mesh misses the band's extremum. It means that there is little or no barrier, and that the other is about the gap."]}, "run_times": ["structure search with the learned potential PET-MAD and D3 (62 atoms): 172 s on 16 vCPUs (AMD EPYC).", "r²SCAN+rVV10 potentials and edges of a bulk crystal in our DFT code (3 atoms): 6 s on 16 vCPUs (AMD EPYC).", "HSE06 band edges of a bulk crystal in our DFT code (3 atoms): 9 s on 16 vCPUs (AMD EPYC).", "r²SCAN+rVV10 relaxation of a slab in our DFT code, 7 runs (30 to 62 atoms): 55 to 241 s each on 16 vCPUs (AMD EPYC, Intel Xeon).", "r²SCAN+rVV10 single point of a slab in our DFT code, 7 runs (30 to 62 atoms): 38 to 186 s each on 16 vCPUs (AMD EPYC, Intel Xeon)."]}